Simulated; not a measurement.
{"formula": "KCrHfS4", "space_group": "Pm", "property": "effective masses", "method": {"name": "r²SCAN without spin–orbit coupling or phonons, as the bare bands' conductivity masses, averaged over each edge's carriers at 300 K", "program": "The DFT code and BoltzTraP2 26.3.1", "known_error": "We have no test on magnets, whose masses depend strongly on the functional."}, "notes": ["A carrier's mass is the harmonic mean over directions.", "The distance to the next band is the least at one k-point, among the states within 0.1 eV of the edge.", "The moments are held in their order, which a real crystal may have lost at 300 K. Another order, even of nearly the same energy, can halve or double a heavy mass.", "Values are capped at 50 mₑ. A heavier mass is only rough, and the interpolation's noise can make it far too light.", "The remaining notes are on the crystal's structure and ground state.", "r²SCAN can choose the wrong magnetic order, or give one to a crystal that really has none."], "caution": "The crystal's structure or ground state is in some doubt; see the notes after the results.", "structure": {"cell": {"a": 6.121, "b": 3.641, "c": 7.86, "beta": 104.92}, "sites": [["K", "1a", 0, 0, 0], ["Cr", "1a", 0.1436, 0, 0.5064], ["Hf", "1b", 0.644, 0.5, 0.5029], ["S", "1a", 0.5324, 0, 0.6909], ["S", "1a", 0.7568, 0, 0.3166], ["S", "1b", 0.0514, 0.5, 0.6842], ["S", "1b", 0.2362, 0.5, 0.3271]], "relaxed_in": "r²SCAN", "starting_structure": "a guess, made by putting other elements into another crystal's structure, and relaxing or resizing it with learned potentials"}, "values": {"electron_mass_mₑ": 0.98, "electron_masses_by_direction_mₑ": {"along b": 0.39, "at 3° from a": 2.4, "at 3° from the normal to the ab plane": 15}, "electron_density_of_states_mass_mₑ": 3.2, "effective_density_of_conduction_states_at_300_K_per_cm3": 1.4e+20, "distance_to_the_next_conduction_band_of_its_spin_eV": 0.06, "hole_mass_mₑ": 0.87, "hole_masses_by_direction_mₑ": {"along a": 0.39, "along b": 1.1, "normal to the ab plane": "over 50"}, "hole_density_of_states_mass_mₑ": 2.0, "effective_density_of_valence_states_at_300_K_per_cm3": 7.3e+19, "distance_to_the_next_valence_band_of_its_spin_eV": 0.12}, "ground_state": {"method": "r²SCAN", "program": "dft", "energy_above_hull_meV_per_atom": 0, "magnetic_order": "antiferromagnetic"}, "notes_on_the_results": {"notes": ["Holes: 0.39 mₑ along a, 1.11 along b and 190 normal to the ab plane, with a harmonic mean of 0.87. Their density-of-states mass, with all bands and valleys, is 2.05 mₑ. At the edge's own wavevector, the next band of its spin lies 0.22 eV lower. Among the states within 0.1 eV of the edge, that vertical distance falls to about 0.12 eV.", "The magnetic cell is twice as large as the crystal's primitive cell. That folds the bands, so the next band can be the same one, brought from another wavevector.", "The remaining notes are on the crystal's structure and ground state.", "Without a U, the gap in r²SCAN of a compound with moments on an open d shell can be several times too narrow."]}, "run_times": {"this_property": ["r²SCAN single point with band energies, 6 runs (14 atoms, 120 k-points, spin-polarised): from 34 s (bands at 52 k-points) to 99 s (bands at 320 k-points) on 16 vCPUs (Intel Xeon), summing to 6.3 min.", "BoltzTraP2, band interpolation and Boltzmann transport (14 atoms, 14 bands, 765 irreducible k-points): 40 s on 4 vCPUs (AMD EPYC).", "Together these used 1.7 vCPU-hours."]}}